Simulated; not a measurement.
{"formula": "Y3Pd4Zn7", "space_group": "C2/m", "property": "Bader charges", "method": {"name": "r²SCAN, with Bader's analysis of the density", "program": "our DFT code", "known_error": "In our tests on over 100 crystals, our DFT code's and VASP's mean charges of an element differed by 0.01 e in the median, and by about 0.3 e at most, in perchlorates, where our DFT code's match a calculation with all the electrons."}, "notes": ["Sites are numbered by element in the order of the structure's list, and are given only where an element's atoms differ by 0.05 e or more.", "A Bader charge is not an oxidation state: in a salt it's usually smaller, and in an alloy it also counts how the atoms share the space.", "Our own script averages the atoms' charges, and gives any maximum of the density on a bond between two like atoms of a non-metal or metalloid to those atoms.", "Electrons between the atoms, as in an electride, count as an atom's unless the density has a maximum there."], "structure": {"cell": {"a": 15.144, "b": 4.353, "c": 9.088, "beta": 124.3}, "sites": [["Y", "2a", 0, 0, 0], ["Y", "4i", 0.3013, 0, 0.2967], ["Pd", "4i", 0.1179, 0, 0.8368], ["Pd", "4i", 0.329, 0, 0.6978], ["Zn", "2c", 0, 0, 0.5], ["Zn", "4i", 0.1323, 0, 0.4116], ["Zn", "4i", 0.3264, 0, 0.9783], ["Zn", "4i", 0.4971, 0, 0.7002]], "relaxed_in": "r²SCAN", "starting_structure": "a guess, made by putting other elements into a known structure and scaling its cell"}, "values": {"mean_charges_e": {"Y": 1.74, "Pd": -1.14, "Zn": -0.09}, "charges_of_unlike_sites_e": {"Pd1": -1.08, "Pd2": -1.2, "Zn1": -0.16, "Zn2": -0.11, "Zn3": -0.08, "Zn4": -0.05}, "mean_basin_volumes_Å3": {"Y": 15.6, "Pd": 22.5, "Zn": 15.8}}, "ground_state": {"method": "r²SCAN", "program": "our DFT code", "energy_above_hull_meV_per_atom": 26, "magnetic_order": "none"}, "run_times": {"this_property": ["Our DFT code, r²SCAN single point with Bader charges (14 atoms, 400 k-points): 26 s on 16 vCPUs (AMD EPYC)."]}}